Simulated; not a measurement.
{"formula": "TaAsO4", "space_group": "P-1", "property": "infrared spectrum", "method": {"name": "r²SCAN, from the harmonic vibrations at Γ and the Born charges", "program": "dft", "known_error": "In our tests of r²SCAN on 200 measured infrared and Raman lines of 41 crystals, half of the frequencies were within 1.6% and nine in ten within 7%, soft ones worst, but no intensity was compared with a measurement."}, "notes": ["By symmetry, the optical modes are 36Ag, seen in Raman spectra alone; and 33Au, seen in infrared spectra alone.", "Only a few kinds of bond are examined in naming a mode's motion, so it may also stretch others.", "The lines are at their harmonic, transverse frequencies. Stability away from Γ wasn't calculated. Intensities are areas, averaged over directions and for a mole of the formula as it's written. A relative one has the largest as 100, and is null where symmetry forbids the line. Only the main shares of the kinetic energy are given.", "The values leave out spin–orbit coupling.", "The remaining notes are on the crystal's structure and ground state.", "In a wide-gap oxide of Ti, V, Nb, Ta, Mo or W, the gap in r²SCAN is typically 0 to 15% below the measured edge of absorption, by our tests."], "values": {"infrared_active_lines": 33, "strongest_line_cm-1": 557, "its_intensity_km_per_mol": 1226, "total_intensity_km_per_mol": 8438, "highest_polar_longitudinal_frequency_cm-1": 944, "lines": [{"frequency_cm-1": 60, "symmetry": "Ag", "relative_intensity": null, "raman_active": true, "kinetic_energy": "Ta 61%, As 22%, O 17%"}, {"frequency_cm-1": 70, "symmetry": "Ag", "relative_intensity": null, "raman_active": true, "kinetic_energy": "Ta 64%, As 21%, O 15%"}, {"frequency_cm-1": 82, "symmetry": "Ag", "relative_intensity": null, "raman_active": true, "kinetic_energy": "Ta 52%, As 27%, O 21%"}, {"frequency_cm-1": 93, "symmetry": "Ag", "relative_intensity": null, "raman_active": true, "kinetic_energy": "As 38%, O 35%, Ta 28%"}, {"frequency_cm-1": 108, "symmetry": "Au", "relative_intensity": 2, "raman_active": false, "kinetic_energy": "As 56%, O 22%, Ta 22%"}, {"frequency_cm-1": 115, "symmetry": "Ag", "relative_intensity": null, "raman_active": true, "kinetic_energy": "As 46%, O 29%, Ta 26%"}, {"frequency_cm-1": 127, "symmetry": "Au", "relative_intensity": 4, "raman_active": false, "kinetic_energy": "As 43%, Ta 33%, O 23%"}, {"frequency_cm-1": 131, "symmetry": "Au", "relative_intensity": 7, "raman_active": false, "kinetic_energy": "As 50%, O 27%, Ta 22%"}, {"frequency_cm-1": 133, "symmetry": "Ag", "relative_intensity": null, "raman_active": true, "kinetic_energy": "Ta 47%, O 33%, As 20%"}, {"frequency_cm-1": 138, "symmetry": "Ag", "relative_intensity": null, "raman_active": true, "kinetic_energy": "O 40%, Ta 36%, As 25%"}, {"frequency_cm-1": 149, "symmetry": "Ag", "relative_intensity": null, "raman_active": true, "kinetic_energy": "As 38%, Ta 36%, O 25%"}, {"frequency_cm-1": 157, "symmetry": "Au", "relative_intensity": 3, "raman_active": false, "kinetic_energy": "O 51%, Ta 32%, As 17%"}, {"frequency_cm-1": 165, "symmetry": "Au", "relative_intensity": 5, "raman_active": false, "kinetic_energy": "As 43%, Ta 30%, O 27%"}, {"frequency_cm-1": 166, "symmetry": "Ag", "relative_intensity": null, "raman_active": true, "kinetic_energy": "O 53%, Ta 32%"}, {"frequency_cm-1": 172, "symmetry": "Ag", "relative_intensity": null, "raman_active": true, "kinetic_energy": "O 48%, As 36%, Ta 16%"}, {"frequency_cm-1": 179, "symmetry": "Au", "relative_intensity": 0, "raman_active": false, "kinetic_energy": "As 41%, O 30%, Ta 29%"}, {"frequency_cm-1": 190, "symmetry": "Au", "relative_intensity": 13, "raman_active": false, "kinetic_energy": "As 38%, O 34%, Ta 28%"}, {"frequency_cm-1": 192, "symmetry": "Ag", "relative_intensity": null, "raman_active": true, "kinetic_energy": "O 38%, As 37%, Ta 25%"}, {"frequency_cm-1": 198, "symmetry": "Ag", "relative_intensity": null, "raman_active": true, "kinetic_energy": "O 41%, As 35%, Ta 24%"}, {"frequency_cm-1": 202, "symmetry": "Au", "relative_intensity": 2, "raman_active": false, "kinetic_energy": "Ta 63%, O 32%"}, {"frequency_cm-1": 209, "symmetry": "Au", "relative_intensity": 9, "raman_active": false, "kinetic_energy": "O 74%"}, {"frequency_cm-1": 218, "symmetry": "Ag", "relative_intensity": null, "raman_active": true, "kinetic_energy": "O 65%, As 19%, Ta 16%"}, {"frequency_cm-1": 220, "symmetry": "Au", "relative_intensity": 6, "raman_active": false, "kinetic_energy": "O 50%, Ta 29%, As 21%"}, {"frequency_cm-1": 224, "symmetry": "Ag", "relative_intensity": null, "raman_active": true, "kinetic_energy": "As 51%, O 36%"}, {"frequency_cm-1": 236, "symmetry": "Au", "relative_intensity": 0, "raman_active": false, "kinetic_energy": "O 80%, As 16%"}, {"frequency_cm-1": 248, "symmetry": "Au", "relative_intensity": 17, "raman_active": false, "kinetic_energy": "O 69%, As 19%"}, {"frequency_cm-1": 270, "symmetry": "Au", "relative_intensity": 2, "raman_active": false, "kinetic_energy": "O 84%"}, {"frequency_cm-1": 270, "symmetry": "Ag", "relative_intensity": null, "raman_active": true, "kinetic_energy": "O 71%, Ta 18%"}, {"frequency_cm-1": 274, "symmetry": "Ag", "relative_intensity": null, "raman_active": true, "kinetic_energy": "O 69%, As 24%"}, {"frequency_cm-1": 274, "symmetry": "Au", "relative_intensity": 17, "raman_active": false, "kinetic_energy": "O 87%"}, {"frequency_cm-1": 295, "symmetry": "Ag", "relative_intensity": null, "raman_active": true, "kinetic_energy": "O 73%, Ta 16%"}, {"frequency_cm-1": 298, "symmetry": "Au", "relative_intensity": 37, "raman_active": false, "kinetic_energy": "O 53%, As 34%"}, {"frequency_cm-1": 299, "symmetry": "Au", "relative_intensity": 16, "raman_active": false, "kinetic_energy": "O 73%, Ta 20%"}, {"frequency_cm-1": 315, "symmetry": "Ag", "relative_intensity": null, "raman_active": true, "kinetic_energy": "O 86%"}, {"frequency_cm-1": 323, "symmetry": "Au", "relative_intensity": 17, "raman_active": false, "kinetic_energy": "O 79%"}, {"frequency_cm-1": 337, "symmetry": "Ag", "relative_intensity": null, "raman_active": true, "kinetic_energy": "O 79%, Ta 19%"}, {"frequency_cm-1": 345, "symmetry": "Au", "relative_intensity": 18, "raman_active": false, "kinetic_energy": "O 84%"}, {"frequency_cm-1": 354, "symmetry": "Ag", "relative_intensity": null, "raman_active": true, "kinetic_energy": "O 75%, As 17%"}, {"frequency_cm-1": 356, "symmetry": "Au", "relative_intensity": 9, "raman_active": false, "kinetic_energy": "O 92%"}, {"frequency_cm-1": 361, "symmetry": "Ag", "relative_intensity": null, "raman_active": true, "kinetic_energy": "O 95%"}, {"frequency_cm-1": 381, "symmetry": "Ag", "relative_intensity": null, "raman_active": true, "kinetic_energy": "O 92%"}, {"frequency_cm-1": 389, "symmetry": "Ag", "relative_intensity": null, "raman_active": true, "kinetic_energy": "O 85%"}, {"frequency_cm-1": 396, "symmetry": "Au", "relative_intensity": 10, "raman_active": false, "kinetic_energy": "O 87%"}, {"frequency_cm-1": 422, "symmetry": "Au", "relative_intensity": 64, "raman_active": false, "kinetic_energy": "O 86%"}, {"frequency_cm-1": 426, "symmetry": "Ag", "relative_intensity": null, "raman_active": true, "kinetic_energy": "O 82%"}, {"frequency_cm-1": 458, "symmetry": "Au", "relative_intensity": 13, "raman_active": false, "kinetic_energy": "O 86%", "motion": "stretches As–O"}, {"frequency_cm-1": 460, "symmetry": "Ag", "relative_intensity": null, "raman_active": true, "kinetic_energy": "O 89%"}, {"frequency_cm-1": 470, "symmetry": "Au", "relative_intensity": 11, "raman_active": false, "kinetic_energy": "O 81%, As 16%"}, {"frequency_cm-1": 476, "symmetry": "Ag", "relative_intensity": null, "raman_active": true, "kinetic_energy": "O 93%", "motion": "stretches As–O"}, {"frequency_cm-1": 478, "symmetry": "Au", "relative_intensity": 51, "raman_active": false, "kinetic_energy": "O 86%", "motion": "stretches Ta–O"}, {"frequency_cm-1": 492, "symmetry": "Ag", "relative_intensity": null, "raman_active": true, "kinetic_energy": "O 83%"}, {"frequency_cm-1": 507, "symmetry": "Au", "relative_intensity": 16, "raman_active": false, "kinetic_energy": "O 91%"}, {"frequency_cm-1": 518, "symmetry": "Ag", "relative_intensity": null, "raman_active": true, "kinetic_energy": "O 87%"}, {"frequency_cm-1": 557, "symmetry": "Au", "relative_intensity": 100, "raman_active": false, "kinetic_energy": "O 87%", "motion": "stretches As–O and Ta–O"}, {"frequency_cm-1": 561, "symmetry": "Ag", "relative_intensity": null, "raman_active": true, "kinetic_energy": "O 87%", "motion": "stretches As–O"}, {"frequency_cm-1": 571, "symmetry": "Ag", "relative_intensity": null, "raman_active": true, "kinetic_energy": "O 92%", "motion": "stretches Ta–O"}, {"frequency_cm-1": 584, "symmetry": "Au", "relative_intensity": 58, "raman_active": false, "kinetic_energy": "O 92%", "motion": "stretches As–O and Ta–O"}, {"frequency_cm-1": 599, "symmetry": "Ag", "relative_intensity": null, "raman_active": true, "kinetic_energy": "O 95%", "motion": "stretches Ta–O"}, {"frequency_cm-1": 604, "symmetry": "Au", "relative_intensity": 58, "raman_active": false, "kinetic_energy": "O 97%", "motion": "stretches Ta–O"}, {"frequency_cm-1": 662, "symmetry": "Ag", "relative_intensity": null, "raman_active": true, "kinetic_energy": "O 96%", "motion": "stretches Ta–O"}, {"frequency_cm-1": 665, "symmetry": "Au", "relative_intensity": 65, "raman_active": false, "kinetic_energy": "O 96%", "motion": "stretches Ta–O"}, {"frequency_cm-1": 699, "symmetry": "Ag", "relative_intensity": null, "raman_active": true, "kinetic_energy": "O 94%", "motion": "stretches Ta–O"}, {"frequency_cm-1": 731, "symmetry": "Au", "relative_intensity": 9, "raman_active": false, "kinetic_energy": "O 92%", "motion": "stretches As–O"}, {"frequency_cm-1": 759, "symmetry": "Ag", "relative_intensity": null, "raman_active": true, "kinetic_energy": "O 90%", "motion": "stretches As–O and Ta–O"}, {"frequency_cm-1": 782, "symmetry": "Au", "relative_intensity": 20, "raman_active": false, "kinetic_energy": "O 94%", "motion": "stretches Ta–O and As–O"}, {"frequency_cm-1": 809, "symmetry": "Ag", "relative_intensity": null, "raman_active": true, "kinetic_energy": "O 95%", "motion": "stretches As–O and Ta–O"}, {"frequency_cm-1": 896, "symmetry": "Au", "relative_intensity": 21, "raman_active": false, "kinetic_energy": "O 97%", "motion": "stretches Ta–O"}, {"frequency_cm-1": 924, "symmetry": "Au", "relative_intensity": 5, "raman_active": false, "kinetic_energy": "O 97%", "motion": "stretches Ta–O"}, {"frequency_cm-1": 952, "symmetry": "Ag", "relative_intensity": null, "raman_active": true, "kinetic_energy": "O 98%", "motion": "stretches Ta–O"}]}, "structure": {"cell": {"a": 5.475, "b": 7.587, "c": 8.067, "alpha": 102.44, "beta": 91.42, "gamma": 93.42}, "sites": [["Ta", "2i", 0.2328, 0.3364, 0.2002], ["Ta", "2i", 0.2464, 0.3317, 0.6786], ["As", "2i", 0.1294, 0.8633, 0.1376], ["As", "2i", 0.2981, 0.875, 0.6684], ["O", "2i", 0.0189, 0.916, 0.8129], ["O", "2i", 0.0654, 0.8124, 0.3346], ["O", "2i", 0.0695, 0.5477, 0.7512], ["O", "2i", 0.1518, 0.2775, 0.954], ["O", "2i", 0.2684, 0.3392, 0.4534], ["O", "2i", 0.3973, 0.1006, 0.6749], ["O", "2i", 0.4462, 0.5391, 0.2115], ["O", "2i", 0.4864, 0.1609, 0.1769]], "relaxed_in": "r²SCAN", "starting_structure": "a guess, made by putting other elements into another crystal's structure, and relaxing or resizing it with learned potentials"}, "ground_state": {"method": "r²SCAN", "program": "dft", "energy_above_hull_meV_per_atom": 24, "magnetic_order": "none"}, "notes_on_the_results": {"notes": ["The Born charges, as means over directions and each element's atoms, are 7.02 for Ta, 3.19 for As and −2.55 for O. A line's dipole needn't follow from the mean Born charges, since their principal values run from 5.57 to 7.98 for Ta, from 2.27 to 4.19 for As and from −6.31 to −0.94 for O."]}, "run_times": {"this_property": ["r²SCAN DFPT Γ-point phonons, permittivity and Born charges with their ground state (24 atoms, 36 k-points, further k-points of its own for the field's response): 62 s on 16 vCPUs (AMD EPYC)."]}}